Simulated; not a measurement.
{"property": "how strain changes a point defect's energies", "host": "β-Si3N4", "formula": "Si3N4", "defect": "Al on a site of Si paired with Mg on a site of Si", "symbol": "Al_Si–Mg_Si", "method": "Plane-wave PAW DFT, in a supercell of 168 sites with one k-point away from Γ, Gaussian smearing of 0.01 eV and no symmetry, at 0 K and without vibrations, dispersion or spin–orbit coupling. Each charge starts from its own lowest site, structure and spin, which a search of many sites, rebonded shapes and random moves had found in r²SCAN and HSE06, without strain and with an older build. HSE06 relaxed the atoms to 0.005 eV/Å without strain, and to 0.01 at each strain of the series. DD-r²SCAN, r²SCAN and HSEsol each moved the atoms again, without strain. Each method has its own lattice and elastic constants, and its cutoff's middle is 510 eV in HSE06, 570 eV in DD-r²SCAN, 570 eV in r²SCAN and 570 eV in HSEsol. DD-r²SCAN is a dielectric-dependent global hybrid on r²SCAN, whose 24.8% of exact exchange is the inverse of r²SCAN's optical permittivity. Each relaxed cell was searched for lower electronic states, with an open shell's net spin held. A strained one starts from the unstrained structure and magnetic order, so another form may come lower under strain. Dipoles come from the stress less the perfect supercell's, averaged over the defect's own symmetry. Charged formation energies have Kumagai and Oba's correction, with r²SCAN's static permittivity and its slope in the strain. Their dipoles take the band edge's own slope, in place of the program's estimated offset.", "known_error": "Against measurements, and as a share of their mean size, HSE06 missed the volumes of 12 dopants in Si, Ge, GaAs and diamond by 20% on average, the pressure shifts of 16 levels in Si, Ge, GaAs and InP by 19%, and the traceless dipoles of 6 defects in Si and diamond by 26%, with every clear sign right. Most of those levels' shifts are largely the band's own. No other host was checked, and so no oxide or nitride.", "definitions": "Strain and stress are positive in tension. The conventional cell's a lies along x and its b in the plane of x and y, and tensors are listed as xx, yy, zz, yz, xz and xy. The elastic dipole is minus the formation energy's slope in the strain, with the atoms' chemical potentials fixed. The relaxation volume is that energy's slope in the pressure, where 1 Å³ is 6.24 meV/GPa. It's the crystal's change of volume at a fixed number of sites. An atom's listed neighbours are only its nearest, and may leave out bonds that are over about a tenth longer. A charged defect's values depend on where its electrons go, and have the Fermi level tied to the valence band's top unless they name the conduction band. Where a strain splits either edge, dipoles and slopes take its mean, while the series takes the highest valence state and the lowest conduction one. Under biaxial strain the crystal is a film on the named plane with a free face, and under uniaxial stress a bar along the named direction with free sides, both by linear elasticity. Slopes are for the printed orientation under each equivalent plane or direction. The series takes at each sign the one that lowers the energy most, as if the defect could turn. Each charge is oriented and turned by itself, so the difference of two charges' printed slopes needn't be a level's. The values hold only for the printed form and its copies under the host's symmetry. Any form on an unlike site or along an unlike bond wasn't strained, though it can lie close in energy and have slopes of the other sign.", "notes": ["At the charge -2: In the search this pair lay above its separated parts at every Fermi level, so it isn't bound, and would last only while they can't move.", "By the search it can also take the charge -3 and +1, at which it wasn't strained.", "All the methods share a supercell and k-point that needn't have the host's symmetry. Where an unpaired electron has nearly equal orbitals to choose from, that can pick one or turn the dipole.", "r²SCAN has no value for the charge 0, since its spin was shared out differently."], "host_crystal": {"space_group": "P6_3/m", "a_b_c_Å": {"HSE06": [7.598, 7.598, 2.903], "DD-r²SCAN": [7.566, 7.566, 2.892], "r²SCAN": [7.605, 7.605, 2.906], "HSEsol": [7.57, 7.57, 2.892]}, "volume_per_atom_Å3": {"HSE06": 10.36, "DD-r²SCAN": 10.24, "r²SCAN": 10.4, "HSEsol": 10.25}, "bulk_modulus_GPa": {"HSE06": 257, "DD-r²SCAN": 269, "r²SCAN": 254, "HSEsol": 262}, "elastic_constants_in_HSE06_GPa": {"C11": 439, "C12": 199, "C13": 116, "C33": 571, "C44": 109, "C66": 120}, "band_gap_eV": {"HSE06": 5.78, "DD-r²SCAN": 7.01, "r²SCAN": 4.99, "HSEsol": 5.73}, "gap_under_pressure_meV_per_GPa": {"HSE06": 13.8, "DD-r²SCAN": 14.1, "r²SCAN": 14.4, "HSEsol": 13.2}, "dipole_to_add_per_unit_charge_for_the_conduction_band_in_HSE06_eV": [-4.3, -4.3, 21.1, 0.0, 0.0, 0.0]}, "states": [{"charge": 0, "net_spin_μB": 1, "structure_in_HSE06": {"point_group_within_0.04_Å": "1", "in_words": "One Mg has 4 N at 1.91 to 2.05 Å, and lies 0.18 Å from a site of Si, which in the perfect crystal has 4 neighbours at a mean 1.73 Å. One Al has 4 N at 1.79 to 1.96 Å, and lies on a site of Si, which in the perfect crystal has 4 neighbours at a mean 1.73 Å. One N lies between the sites, with 1 N at 1.56 Å, 1 Si at 1.79 Å, 1 Al at 1.96 Å and 1 Mg at 2.03 Å. A site of N, which in the perfect crystal has 3 neighbours at a mean 1.73 Å, is empty, with 1 Mg at 1.66 Å, 1 Al at 1.82 Å and 1 Si at 1.85 Å from its middle. The host's other largest moves are N by 0.55 Å. The largest moments, in μB, are 0.62 on N.", "nearest_atoms_Å": ["Mg 0.06 -1.54 -0.24", "Al -1.00 1.22 -0.14", "N 0.53 0.25 0.59", "N 0.47 0.12 2.14", "Si 2.09 0.84 -0.07", "N -1.11 2.22 1.34", "N -0.93 2.11 -1.72", "N -2.35 -0.01 -0.22", "N -0.69 -2.23 -1.85", "N -0.67 -2.29 1.37", "N 1.94 -2.37 -0.22"]}, "Bader_charges_and_volumes_in_HSE06": "Mg +1.70 e and 4.8 Å³; Al +2.50 e and 3.7 Å³; N -1.57 e and 13.0 Å³; the perfect host's N -2.39 e and 15.7 Å³; the perfect host's Si +3.19 e and 3.2 Å³", "elastic_dipole_eV": {"HSE06": [16.9, 24.4, 10.8, 5.3, 2.5, 5.9], "DD-r²SCAN": [17.7, 25.4, 11.1, 5.6, 2.6, 6.5], "HSEsol": [16.0, 23.7, 10.6, 5.4, 2.5, 6.0]}, "relaxation_volume_Å3": {"HSE06": 11.0, "DD-r²SCAN": 10.9, "HSEsol": 10.4}, "slopes_of_the_formation_energy": {"meV_per_%_of_biaxial_strain": {"(0 0 1)": {"HSE06": -369, "DD-r²SCAN": -386, "HSEsol": -353}}, "meV_per_%_of_strain_under_uniaxial_stress": {"[1 0 0]": {"HSE06": -53, "DD-r²SCAN": -56, "HSEsol": -45}, "[1 1 0]": {"HSE06": -206, "DD-r²SCAN": -219, "HSEsol": -202}, "[0 1 0]": {"HSE06": -60, "DD-r²SCAN": -59, "HSEsol": -54}}}}, {"charge": -1, "net_spin_μB": 0, "structure_in_HSE06": {"point_group_within_0.1_Å": "1", "in_words": "One Mg has 4 N at 1.92 to 2.07 Å, and lies on a site of Si, which in the perfect crystal has 4 neighbours at a mean 1.73 Å. One Al has 4 N at 1.80 to 1.94 Å, and lies on a site of Si, which in the perfect crystal has 4 neighbours at a mean 1.73 Å. One N lies between the sites, with 1 N at 1.56 Å, 1 Si at 1.79 Å, 1 Al at 1.94 Å and 1 Mg at 2.07 Å. A site of N, which in the perfect crystal has 3 neighbours at a mean 1.73 Å, is empty, with 1 Mg at 1.74 Å, 1 Al at 1.80 Å and 1 Si at 1.83 Å from its middle. The host's other largest moves are N by 0.56 Å.", "nearest_atoms_Å": ["Mg 0.12 -1.61 -0.22", "Al -1.01 1.23 -0.14", "N 0.51 0.27 0.58", "N 0.45 0.16 2.14", "Si 2.07 0.85 -0.08", "N -1.13 2.25 1.34", "N -0.95 2.14 -1.71", "N -2.40 0.05 -0.22", "N -0.75 -2.13 -1.86", "N -0.75 -2.20 1.39", "N 1.92 -2.33 -0.22"]}, "Bader_charges_and_volumes_in_HSE06": "Mg +1.70 e and 4.8 Å³; Al +2.50 e and 3.7 Å³; N -1.57 e and 13.1 Å³", "elastic_dipole_eV": {"HSE06": [19.7, 22.0, 10.4, 4.1, 2.2, 3.7], "DD-r²SCAN": [20.5, 22.7, 10.5, 4.3, 2.2, 3.9], "r²SCAN": [20.3, 22.6, 10.4, 4.0, 2.1, 3.8], "HSEsol": [19.0, 21.3, 10.4, 4.2, 2.2, 3.8]}, "relaxation_volume_Å3": {"HSE06": 11.0, "DD-r²SCAN": 10.8, "r²SCAN": 11.4, "HSEsol": 10.5}, "relaxation_volume_with_the_Fermi_level_at_the_conduction_band_Å3": {"HSE06": 8.8, "DD-r²SCAN": 8.6, "r²SCAN": 9.1, "HSEsol": 8.4}, "slopes_of_the_formation_energy": {"meV_per_%_of_biaxial_strain": {"(0 0 1)": {"HSE06": -375, "DD-r²SCAN": -390, "r²SCAN": -388, "HSEsol": -360}}, "meV_per_%_of_strain_under_uniaxial_stress": {"[1 0 0]": {"HSE06": -92, "DD-r²SCAN": -96, "r²SCAN": -96, "HSEsol": -86}, "[1 1 0]": {"HSE06": -162, "DD-r²SCAN": -169, "r²SCAN": -167, "HSEsol": -158}, "[0 1 0]": {"HSE06": -70, "DD-r²SCAN": -72, "r²SCAN": -74, "HSEsol": -63}}}}, {"charge": -2, "net_spin_μB": 1, "structure_in_HSE06": {"point_group_within_0.04_Å": "m", "in_words": "One Mg has 4 N at 1.93 to 1.98 Å, and lies on a site of Si, which in the perfect crystal has 4 neighbours at a mean 1.73 Å. One Al has 4 N at 1.82 to 1.83 Å, and lies on a site of Si, which in the perfect crystal has 4 neighbours at a mean 1.73 Å. The largest moments, in μB, are 0.68 on N.", "nearest_atoms_Å": ["Mg 0.58 -1.45 0.00", "Al -0.57 1.46 0.00", "N -0.55 2.40 -1.55", "N -1.98 0.30 0.00", "N -0.55 2.40 1.55", "N 0.98 0.48 0.00", "N -0.29 -1.92 -1.66", "N -0.29 -1.92 1.66", "N 2.38 -2.15 0.00"]}, "Bader_charges_and_volumes_in_HSE06": "Mg +1.70 e and 4.6 Å³; Al +2.51 e and 3.5 Å³", "elastic_dipole_eV": {"HSE06": [22.2, 22.9, 26.0, 0.0, 0.0, 4.3], "DD-r²SCAN": [22.9, 23.4, 27.0, 0.0, 0.0, 4.5], "r²SCAN": [22.2, 22.9, 25.2, 0.0, 0.0, 4.3], "HSEsol": [22.0, 22.7, 25.8, 0.0, 0.0, 4.4]}, "relaxation_volume_Å3": {"HSE06": 14.7, "DD-r²SCAN": 14.5, "r²SCAN": 14.8, "HSEsol": 14.3}, "relaxation_volume_with_the_Fermi_level_at_the_conduction_band_Å3": {"HSE06": 10.3, "DD-r²SCAN": 10.0, "r²SCAN": 10.1, "HSEsol": 10.1}, "slopes_of_the_formation_energy": {"meV_per_%_of_biaxial_strain": {"(0 0 1)": {"HSE06": -345, "DD-r²SCAN": -355, "r²SCAN": -351, "HSEsol": -338}}, "meV_per_%_of_strain_under_uniaxial_stress": {"[1 0 0]": {"HSE06": -95, "DD-r²SCAN": -98, "r²SCAN": -97, "HSEsol": -91}, "[1 1 0]": {"HSE06": -155, "DD-r²SCAN": -159, "r²SCAN": -156, "HSEsol": -153}, "[0 1 0]": {"HSE06": -49, "DD-r²SCAN": -49, "r²SCAN": -51, "HSEsol": -44}}}}], "levels": [{"transition": "(0/-1)", "above_the_valence_band_eV": {"HSE06": 0.53, "DD-r²SCAN": 1.09, "HSEsol": 0.48}, "growth_of_its_distance_from_the_valence_band_meV_per_GPa": {"HSE06": 0, "DD-r²SCAN": -1, "HSEsol": 1}, "growth_of_its_distance_from_the_conduction_band_meV_per_GPa": {"HSE06": 14, "DD-r²SCAN": 15, "HSEsol": 13}}, {"transition": "(-1/-2)", "above_the_valence_band_eV": {"HSE06": 1.4, "DD-r²SCAN": 1.66, "r²SCAN": 0.54, "HSEsol": 1.56}, "growth_of_its_distance_from_the_valence_band_meV_per_GPa": {"HSE06": 23, "DD-r²SCAN": 23, "r²SCAN": 21, "HSEsol": 24}, "growth_of_its_distance_from_the_conduction_band_meV_per_GPa": {"HSE06": -10, "DD-r²SCAN": -9, "r²SCAN": -7, "HSEsol": -11}}], "agreement_of_the_methods": "Each of the defect's volumes and slopes has 3 to 4 methods. Of the 20 that aren't close to zero, they agree on every sign, and their range is a median 8% of the largest size. They agree on the order of the charges' volumes.", "series_in_HSE06": {"hydrostatic_pressure": {"volume_change_%": [-1.5, 0.0, 1.5], "pressure_GPa": [3.96, 0.0, -3.74], "band_gap_eV": [5.837, 5.784, 5.731], "charge_0": {"change_in_formation_energy_meV": [258, 0, -270], "mean_distance_from_Mg_to_its_4_nearest_N_Å": [1.966, 1.977, 1.988], "mean_distance_from_Al_to_its_4_nearest_N_Å": [1.837, 1.847, 1.856]}, "charge_-1": {"change_in_formation_energy_meV": [260, 0, -269], "mean_distance_from_Mg_to_its_4_nearest_N_Å": [1.954, 1.966, 1.978], "mean_distance_from_Al_to_its_4_nearest_N_Å": [1.836, 1.846, 1.856]}, "charge_-2": {"change_in_formation_energy_meV": [356, 0, -357], "mean_distance_from_Mg_to_its_4_nearest_N_Å": [1.93, 1.942, 1.954], "mean_distance_from_Al_to_its_4_nearest_N_Å": [1.812, 1.822, 1.832]}, "(0/-1)_above_the_valence_band_eV": [0.529, 0.526, 0.527], "(-1/-2)_above_the_valence_band_eV": [1.5, 1.405, 1.317]}, "biaxial_strain_on_(0 0 1)": {"strain_%": [-2.0, -1.0, 0.0, 1.0, 2.0], "stress_GPa": [-12.24, -6.02, 0.0, 5.8, 11.34], "volume_change_per_unit_strain": 1.59, "band_gap_eV": [5.433, 5.61, 5.784, 5.918, 5.763], "rise_of_the_valence_top_beyond_its_mean_slope_meV": [2, 1, 0, 1, 4], "charge_0": {"change_in_formation_energy_meV": [636, 345, 0, -391, -822], "mean_distance_from_Mg_to_its_4_nearest_N_Å": [1.962, 1.968, 1.977, 1.987, 1.998], "mean_distance_from_Al_to_its_4_nearest_N_Å": [1.83, 1.838, 1.847, 1.856, 1.865]}, "charge_-1": {"change_in_formation_energy_meV": [658, 353, 0, -396, -831], "mean_distance_from_Mg_to_its_4_nearest_N_Å": [1.947, 1.956, 1.966, 1.977, 1.988], "mean_distance_from_Al_to_its_4_nearest_N_Å": [1.828, 1.837, 1.846, 1.855, 1.864]}, "charge_-2": {"change_in_formation_energy_meV": [640, 334, 0, -359, -744], "mean_distance_from_Mg_to_its_4_nearest_N_Å": [1.92, 1.93, 1.942, 1.954, 1.966], "mean_distance_from_Al_to_its_4_nearest_N_Å": [1.804, 1.813, 1.822, 1.832, 1.841]}, "(0/-1)_above_the_valence_band_eV": [0.548, 0.534, 0.526, 0.522, 0.518], "(-1/-2)_above_the_valence_band_eV": [1.387, 1.386, 1.405, 1.441, 1.491]}, "uniaxial_stress_along_[1 0 0]_unless_another_is_named": {"strain_%": [-1.0, 0.0, 1.0], "stress_GPa": [-3.38, 0.0, 3.43], "volume_change_per_unit_strain": 0.46, "band_gap_eV": [5.732, 5.784, 5.831], "charge_0": {"direction": ["[1 0 0]", null, "[1 1 0]"], "change_in_formation_energy_meV": [38, 0, -212], "mean_distance_from_Mg_to_its_4_nearest_N_Å": [1.978, 1.977, 1.984], "mean_distance_from_Al_to_its_4_nearest_N_Å": [1.845, 1.847, 1.85]}, "charge_-1": {"direction": ["[0 1 0]", null, "[1 1 0]"], "change_in_formation_energy_meV": [60, 0, -170], "mean_distance_from_Mg_to_its_4_nearest_N_Å": [1.965, 1.966, 1.971], "mean_distance_from_Al_to_its_4_nearest_N_Å": [1.843, 1.846, 1.849]}, "charge_-2": {"direction": ["[0 1 0]", null, "[1 1 0]"], "change_in_formation_energy_meV": [40, 0, -164], "mean_distance_from_Mg_to_its_4_nearest_N_Å": [1.941, 1.942, 1.948], "mean_distance_from_Al_to_its_4_nearest_N_Å": [1.819, 1.822, 1.825]}, "(0/-1)_above_the_valence_band_eV": [0.549, 0.526, 0.568], "(-1/-2)_above_the_valence_band_eV": [1.384, 1.405, 1.411]}}, "run_times": ["HSE06 relaxation and search for lower states of the perfect supercell, in the DFT code (168 atoms): 25 s on one H200.", "HSE06 relaxation and search for lower states, in the DFT code, 3 runs (168 atoms): 27 to 28 s each on one H100.", "HSE06 relaxations and searches for lower states under strain of the perfect supercell, in the DFT code, 4 runs (168 atoms): 36 to 72 s each on one H200.", "HSE06 relaxations and searches for lower states under strain of the perfect supercell, in the DFT code (168 atoms): 38 s on one H100.", "HSE06 relaxations and searches for lower states under strain, in the DFT code, 3 runs (168 atoms): 154 to 163 s each on one H100.", "DD-r²SCAN relaxation and search for lower states of the perfect supercell, in the DFT code (168 atoms): 33 s on one H100.", "DD-r²SCAN relaxation and search for lower states, in the DFT code, 3 runs (168 atoms): 34 to 37 s each on one H100.", "r²SCAN relaxation and search for lower states of the perfect supercell, in the DFT code (168 atoms): 95 s on 8 vCPUs (AMD EPYC).", "r²SCAN relaxation and search for lower states, in the DFT code, 3 runs (168 atoms): 145 to 342 s each on 8 vCPUs (AMD EPYC 9755).", "HSEsol relaxation and search for lower states of the perfect supercell, in the DFT code (168 atoms): 31 s on one H100.", "HSEsol relaxation and search for lower states, in the DFT code, 3 runs (168 atoms): 38 to 42 s each on one H100."]}